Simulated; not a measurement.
{"material": "R-3m KLaTe₂(10-14) on F-43m InP(110)", "family": "junctions of semiconductors and insulators", "design": {"substrate": "InP", "film": "KLaTe2", "fit": 1}, "method": "One abrupt interface between two stoichiometric slabs in vacuum, at 0 K, with the film strained to the substrate. Indices are on the axes of each space group's standard setting. Each crystal was relaxed beforehand in r²SCAN+rVV10 in VASP. The learned potential PET-MAD ranked its faces and endings, and with D3 chose the arrangement, and but for magnetic metals and some other magnets set the film's thinning and inner displacements and each slab's far face, which DFT holds as they are. r²SCAN+rVV10 in our DFT code (PAW, 480 eV, dipole correction) relaxed up to 6 Å on each side of the interface, and the same atoms of each slab alone, for up to three pairs of endings. The values are those of the pair with the highest work of separation less the cost of its two cuts, which is the potential's less what the bare slabs gain in DFT. Band edges are those of the unstrained bulk crystals in HSE06, plus any spin–orbit shift from r²SCAN in VASP, lined up by the atoms' potentials in each slab's middle, and followed to the interface along any field there.", "check_against_measurements": {"summary": "The valence offsets were compared with published measurements on 103 pairs, whatever face was measured, and the conduction offsets on 40, many of them derived from measured gaps. They were 0.91 and 0.93 eV off (root mean square). Half of the valence offsets were within 0.38 eV, but 19 missed by over 1 eV, and the worst by 3.9 eV. Sorted afterwards, those with a face that is said to be made neutral by a partly filled plane, or with a warning of a field, did no better than predicting no change, and those with a gap of over 6 eV were about 1.2 eV off. The work and the dipole are unchecked. About a fifth of the library was added after this comparison: most of its magnets, ordered alloys and semimetals, every crystal of over 24 atoms, and those with Pr, Nd or a noble gas.", "properties": {"valence offset": {"bar": "missed, with a mean error in a change of 0.92 eV, against a bar of 0.35 and 1.76 for predicting no change", "least_change_taken_as_resolved": "0.95 eV"}, "conduction offset": {"bar": "missed, with a mean error in a change of 0.70 eV, against a bar of 0.35 and 1.42 for predicting no change", "least_change_taken_as_resolved": "0.95 eV"}}}, "known_limit": "Our DFT code often warns that a k-mesh, which is shifted off Γ, lacks the crystal's symmetry. For 107 bulk crystals with that warning, the HSE06 gaps were within 0.1 eV of VASP's. Its effect on the slabs is untested.", "warnings": ["Nothing tests how far the two crystals would react in time, or whether this interface could be grown. Other faces, endings or oxygen contents can give very different values."], "substrate": {"formula": "InP", "space_group": "F-43m", "lattice_lengths_A": [5.886, 5.886, 5.886], "face": "(110)", "cells_in_the_ending": 1, "outer_planes_before_relaxing": "InP, InP at 2.1 Å", "on_the_relaxed_bare_face": "each element's outermost atom lies at a depth of 0.0 Å for P and 0.7 Å for In", "hse06_gap_eV": 1.38, "r2scan_rvv10_gap_without_spin_orbit_coupling_eV": 1.06, "spin_orbit_coupling_included": true, "bare_ionisation_energy_eV": 5.62, "bare_electron_affinity_eV": 4.23}, "film": {"formula": "KLaTe2", "space_group": "R-3m", "lattice_lengths_A": [4.692, 4.692, 24.261], "face": "(10-14)", "cells_in_the_ending": 1, "outer_planes_before_relaxing": "KLaTe₂, KLaTe₂ at 3.5 Å", "on_the_relaxed_bare_face": "each element's outermost atom lies at a depth of 0.0 Å for Te, 0.1 Å for K and 0.3 Å for La", "note": "The lattice lengths are the unstrained crystal's, and the bare levels the strained film's.", "hse06_gap_eV": 1.96, "r2scan_rvv10_gap_without_spin_orbit_coupling_eV": 1.93, "spin_orbit_coupling_included": true, "bare_ionisation_energy_eV": 4.87, "bare_electron_affinity_eV": 2.91}, "fit": "3 cells of KLaTe₂(10-14) on 6 of InP(110), with [20-2-1] along [1-1-1], in 147.0 Å² and 204 atoms; the film is strained by +4.7% and +2.4% in the plane and −1.1% along its normal", "values": {"valence_offset_eV": -0.14, "conduction_offset_eV": 0.44, "work_of_separation_J_per_m2": 0.39, "shortest_distance_across_A": 2.52, "interface_dipole_eV": -0.89, "alignment": "between types I and II, as the two valence edges are nearly level"}, "standard_errors": {}, "definitions": {"valence_offset_eV": "The film's valence edge less the substrate's.", "conduction_offset_eV": "The film's conduction edge less the substrate's.", "work_of_separation_J_per_m2": "The energy to part the interface into two relaxed slabs, with the film still strained.", "shortest_distance_across_A": "The shortest distance between an atom of the substrate and one of the film.", "interface_dipole_eV": "How far joining raises the film's levels against the substrate's, from where a common vacuum level puts them."}, "search": ["the learned potential PET-MAD, with D3's dispersion, relaxed 32 placings, and has a work of separation of 0.41 J/m² for this one", "InP ends, before relaxing and in one cell of its face, in InP, InP at 2.1 Å", "KLaTe₂ ends, before relaxing and in one cell of its face, in KLaTe₂, KLaTe₂ at 3.5 Å"], "other_endings": [], "bonding": "shortest distance across 2.52 Å (Te–P, the film's atom first); contacts within 1.17 times their covalent radii and 0.7 Å of both atoms' shortest: Te–P 0.7 per nm² at 2.52 Å, Te–In 1.4 per nm² at 2.93–2.94 Å, La–P 2.0 per nm² at 3.03–3.25 Å, K–P 1.4 per nm² at 3.10–3.28 Å, La–In 1.4 per nm² at 3.21–3.60 Å, K–In 0.7 per nm² at 3.72 Å", "structure": {"cell_A": [[8.324, 5.886, 0.0], [-8.324, 11.772, 0.0], [0.0, 0.0, 53.76]], "symbols": "In P In P In P In P In P In P In P In P In P In P In P In P In P In P In P In P In P In P In P In P In P In P In P In P In P In P In P In P In P In P In P In P In P In P In P In P In P In P In P In P In P In P In P In P In P In P In P In P In P In P In P In P In P In P In P In P In P In P In P In P In P In P In P In P In P In P Te K La Te Te K La Te Te K La Te Te K La Te Te K La Te Te K La Te Te K La Te Te K La Te Te K La Te Te K La Te Te K La Te Te K La Te Te K La Te Te K La Te Te K La Te Te K La Te Te K La Te Te K La Te", "substrate_atoms": 132, "positions_from_the_learned_potential_A": [[4.16, 11.35, 7.19], [-2.08, 10.12, 6.53], [-2.08, 8.82, 8.75], [-4.16, 7.35, 8.85], [4.16, 11.75, 10.95], [-2.08, 10.27, 10.89], [-2.08, 8.83, 12.99], [-4.16, 7.36, 12.99], [-4.16, 5.89, 15.07], [-2.08, 10.3, 15.07], [-2.08, 8.83, 17.16], [-4.16, 7.36, 17.16], [-4.16, 5.89, 19.24], [-2.08, 10.3, 19.24], [-2.08, 8.83, 21.32], [-4.16, 7.36, 21.32], [-4.16, 5.9, 23.38], [-2.11, 10.29, 23.42], [-2.04, 8.8, 25.5], [-4.15, 7.33, 25.54], [4.04, 11.29, 27.17], [-1.96, 10.17, 27.65], [-4.16, 11.35, 7.19], [-2.08, 16.01, 6.53], [-2.08, 14.7, 8.75], [-4.16, 13.24, 8.85], [-4.16, 11.75, 10.95], [-2.08, 16.15, 10.89], [-2.08, 14.72, 12.99], [-4.16, 13.24, 12.99], [-4.16, 11.77, 15.07], [-2.08, 16.19, 15.07], [-2.08, 14.72, 17.16], [-4.16, 13.24, 17.16], [-4.16, 11.77, 19.24], [-2.08, 16.19, 19.24], [-2.08, 14.72, 21.32], [-4.16, 13.24, 21.32], [-4.18, 11.81, 23.42], [6.23, 4.46, 23.38], [-2.16, 14.68, 25.37], [-4.2, 13.2, 25.62], [-4.11, 11.52, 27.58], [-2.02, 15.9, 27.6], [-0.0, 17.24, 7.19], [2.08, 4.23, 6.53], [2.08, 2.93, 8.75], [0.0, 1.47, 8.85], [0.0, 17.64, 10.95], [2.08, 4.38, 10.89], [2.08, 2.94, 12.99], [0.0, 1.47, 12.99], [0.0, 0.0, 15.07], [2.08, 4.41, 15.07], [2.08, 2.94, 17.16], [0.0, 1.47, 17.16], [0.0, 0.0, 19.24], [2.08, 4.41, 19.24], [2.08, 2.94, 21.32], [0.0, 1.47, 21.32], [-8.3, 11.79, 23.37], [2.09, 4.38, 23.47], [2.12, 2.99, 25.63], [0.02, 1.5, 25.52], [0.07, 17.18, 27.05], [2.08, 4.73, 27.76], [-0.0, 5.47, 7.19], [2.08, 10.12, 6.53], [2.08, 8.82, 8.75], [0.0, 7.35, 8.85], [0.0, 5.87, 10.95], [2.08, 10.27, 10.89], [2.08, 8.83, 12.99], [-0.0, 7.36, 12.99], [0.0, 5.89, 15.07], [2.08, 10.3, 15.07], [2.08, 8.83, 17.16], [-0.0, 7.36, 17.16], [0.0, 5.89, 19.24], [2.08, 10.3, 19.24], [2.08, 8.83, 21.32], [-0.0, 7.36, 21.32], [0.0, 5.84, 23.36], [2.1, 10.27, 23.41], [2.0, 8.8, 25.5], [-0.02, 7.28, 25.46], [-0.31, 5.93, 27.57], [1.84, 10.19, 27.64], [-0.0, 11.35, 7.19], [-6.24, 10.12, 6.53], [2.08, 14.7, 8.75], [0.0, 13.24, 8.85], [0.0, 11.75, 10.95], [-6.24, 10.27, 10.89], [2.08, 14.72, 12.99], [0.0, 13.24, 12.99], [0.0, 11.77, 15.07], [-6.24, 10.3, 15.07], [2.08, 14.72, 17.16], [0.0, 13.24, 17.16], [0.0, 11.77, 19.24], [-6.24, 10.3, 19.24], [2.08, 14.72, 21.32], [0.0, 13.24, 21.32], [0.01, 11.7, 23.29], [-6.23, 10.31, 23.4], [-6.17, 8.87, 25.49], [0.01, 13.38, 25.23], [-0.07, 11.58, 26.85], [-6.2, 10.08, 27.74], [4.16, 5.47, 7.19], [-2.08, 4.23, 6.53], [6.25, 8.82, 8.75], [4.16, 7.35, 8.85], [4.16, 5.87, 10.95], [-2.08, 4.38, 10.89], [6.24, 8.83, 12.99], [4.16, 7.36, 12.99], [4.16, 5.89, 15.07], [-2.08, 4.41, 15.07], [6.24, 8.83, 17.16], [4.16, 7.36, 17.16], [4.16, 5.89, 19.24], [-2.08, 4.41, 19.24], [6.24, 8.83, 21.32], [4.16, 7.36, 21.32], [4.14, 5.9, 23.39], [-2.09, 4.4, 23.39], [-2.07, 2.97, 25.47], [4.16, 7.38, 25.51], [4.47, 5.82, 27.47], [-2.16, 4.21, 27.67], [0.03, 16.85, 47.23], [0.98, 2.81, 47.12], [5.26, 5.83, 46.88], [2.01, 6.48, 46.98], [5.07, 5.7, 43.78], [-2.31, 3.43, 43.77], [1.83, 6.35, 43.78], [1.39, 3.09, 43.66], [-3.77, 14.15, 40.54], [5.47, 5.98, 40.42], [1.31, 3.04, 40.43], [-1.93, 3.69, 40.31], [1.23, 2.98, 37.2], [2.15, 6.58, 37.09], [-2.01, 3.63, 37.09], [5.85, 6.25, 36.97], [-7.66, 11.41, 33.84], [1.61, 3.26, 33.78], [5.79, 6.23, 33.78], [2.53, 6.8, 33.62], [5.65, 6.36, 30.42], [-7.18, 11.58, 30.51], [-2.78, 14.77, 30.38], [2.18, 3.56, 30.0], [5.58, 9.0, 47.23], [-1.8, 6.73, 47.12], [2.48, 9.76, 46.88], [-0.76, 10.4, 46.98], [2.3, 9.63, 43.78], [-5.08, 7.35, 43.77], [-0.94, 10.27, 43.78], [-1.38, 7.02, 43.66], [1.78, 6.31, 40.54], [2.7, 9.91, 40.42], [-1.46, 6.96, 40.43], [-4.71, 7.61, 40.31], [-1.55, 6.9, 37.2], [-0.63, 10.5, 37.09], [-4.78, 7.55, 37.09], [3.07, 10.17, 36.97], [-2.09, 3.57, 33.93], [-1.23, 7.14, 33.74], [2.95, 10.15, 33.83], [-0.3, 10.71, 33.53], [3.07, 10.08, 30.76], [-1.65, 3.83, 30.67], [2.53, 6.97, 30.52], [-0.62, 7.28, 30.12], [2.8, 12.92, 47.23], [-4.57, 10.66, 47.12], [-0.29, 13.68, 46.88], [-3.54, 14.33, 46.98], [-0.48, 13.55, 43.78], [-7.86, 11.27, 43.77], [-3.72, 14.2, 43.78], [-4.16, 10.94, 43.66], [-1.0, 10.23, 40.54], [-0.08, 13.83, 40.42], [-4.24, 10.88, 40.43], [-7.48, 11.54, 40.31], [-4.32, 10.83, 37.2], [-3.4, 14.43, 37.09], [-7.56, 11.48, 37.09], [0.3, 14.09, 36.97], [-4.89, 7.52, 33.82], [-3.95, 11.11, 33.8], [0.24, 13.98, 33.73], [-2.99, 14.78, 33.57], [0.22, 13.8, 30.47], [-4.55, 8.0, 30.2], [-0.22, 10.6, 30.26], [-3.63, 11.75, 30.45]], "relaxed_positions_A": [[4.16, 11.35, 7.19], [-2.08, 10.12, 6.53], [-2.08, 8.82, 8.75], [-4.16, 7.35, 8.85], [4.16, 11.75, 10.95], [-2.08, 10.27, 10.89], [-2.08, 8.83, 12.99], [-4.16, 7.36, 12.99], [-4.16, 5.89, 15.07], [-2.08, 10.3, 15.07], [-2.08, 8.83, 17.16], [-4.16, 7.36, 17.16], [-4.16, 5.89, 19.24], [-2.08, 10.3, 19.24], [-2.08, 8.83, 21.32], [-4.16, 7.36, 21.32], [-4.18, 5.89, 23.4], [-2.12, 10.28, 23.42], [-2.04, 8.79, 25.52], [-4.18, 7.34, 25.54], [4.05, 11.28, 27.18], [-1.94, 10.15, 27.67], [-4.16, 11.35, 7.19], [-2.08, 16.01, 6.53], [-2.08, 14.7, 8.75], [-4.16, 13.24, 8.85], [-4.16, 11.75, 10.95], [-2.08, 16.15, 10.89], [-2.08, 14.72, 12.99], [-4.16, 13.24, 12.99], [-4.16, 11.77, 15.07], [-2.08, 16.19, 15.07], [-2.08, 14.72, 17.16], [-4.16, 13.24, 17.16], [-4.16, 11.77, 19.24], [-2.08, 16.19, 19.24], [-2.08, 14.72, 21.32], [-4.16, 13.24, 21.32], [-4.18, 11.81, 23.45], [6.2, 4.43, 23.38], [-2.26, 14.8, 25.51], [-4.21, 13.19, 25.63], [-4.11, 11.5, 27.6], [-2.24, 16.12, 27.65], [-0.0, 17.24, 7.19], [2.08, 4.23, 6.53], [2.08, 2.93, 8.75], [0.0, 1.47, 8.85], [0.0, 17.64, 10.95], [2.08, 4.38, 10.89], [2.08, 2.94, 12.99], [0.0, 1.47, 12.99], [0.0, 0.0, 15.07], [2.08, 4.41, 15.07], [2.08, 2.94, 17.16], [0.0, 1.47, 17.16], [0.0, 0.0, 19.24], [2.08, 4.41, 19.24], [2.08, 2.94, 21.32], [0.0, 1.47, 21.32], [-8.34, 11.77, 23.39], [2.08, 4.34, 23.46], [2.05, 2.93, 25.65], [-0.04, 1.44, 25.51], [-0.05, 17.18, 27.16], [2.07, 4.64, 27.59], [-0.0, 5.47, 7.19], [2.08, 10.12, 6.53], [2.08, 8.82, 8.75], [0.0, 7.35, 8.85], [0.0, 5.87, 10.95], [2.08, 10.27, 10.89], [2.08, 8.83, 12.99], [0.0, 7.36, 12.99], [0.0, 5.89, 15.07], [2.08, 10.3, 15.07], [2.08, 8.83, 17.16], [0.0, 7.36, 17.16], [0.0, 5.89, 19.24], [2.08, 10.3, 19.24], [2.08, 8.83, 21.32], [0.0, 7.36, 21.32], [0.01, 5.84, 23.37], [2.06, 10.3, 23.41], [2.01, 8.78, 25.48], [-0.02, 7.27, 25.47], [-0.24, 5.81, 27.56], [1.82, 10.21, 27.64], [-0.0, 11.35, 7.19], [-6.24, 10.12, 6.53], [2.08, 14.7, 8.75], [0.0, 13.24, 8.85], [0.0, 11.75, 10.95], [-6.24, 10.27, 10.89], [2.08, 14.72, 12.99], [0.0, 13.24, 12.99], [0.0, 11.77, 15.07], [-6.24, 10.3, 15.07], [2.08, 14.72, 17.16], [0.0, 13.24, 17.16], [0.0, 11.77, 19.24], [-6.24, 10.3, 19.24], [2.08, 14.72, 21.32], [0.0, 13.24, 21.32], [-0.03, 11.75, 23.33], [-6.24, 10.31, 23.4], [-6.22, 8.89, 25.53], [-0.07, 13.45, 25.25], [-0.08, 11.59, 26.82], [-6.23, 10.1, 27.77], [4.16, 5.47, 7.19], [-2.08, 4.23, 6.53], [6.25, 8.82, 8.75], [4.16, 7.35, 8.85], [4.16, 5.87, 10.95], [-2.08, 4.38, 10.89], [6.24, 8.83, 12.99], [4.16, 7.36, 12.99], [4.16, 5.89, 15.07], [-2.08, 4.41, 15.07], [6.24, 8.83, 17.16], [4.16, 7.36, 17.16], [4.16, 5.89, 19.24], [-2.08, 4.41, 19.24], [6.24, 8.83, 21.32], [4.16, 7.36, 21.32], [4.11, 5.88, 23.39], [-2.09, 4.42, 23.38], [-2.13, 2.93, 25.46], [4.12, 7.37, 25.41], [4.28, 6.32, 27.77], [-2.17, 4.18, 27.68], [0.15, 16.75, 47.34], [1.1, 2.71, 47.23], [5.38, 5.74, 47.0], [2.14, 6.38, 47.1], [5.2, 5.61, 43.9], [-2.18, 3.33, 43.89], [1.96, 6.25, 43.9], [1.52, 3.0, 43.78], [-3.65, 14.06, 40.66], [5.6, 5.89, 40.54], [1.44, 2.94, 40.54], [-1.81, 3.6, 40.43], [1.35, 2.88, 37.32], [2.27, 6.48, 37.2], [-1.88, 3.54, 37.2], [5.97, 6.15, 37.09], [-7.48, 11.28, 34.0], [1.74, 3.16, 33.83], [5.91, 6.12, 33.91], [2.68, 6.74, 33.75], [6.11, 6.24, 30.82], [-7.04, 11.53, 30.62], [-2.64, 14.83, 30.37], [2.32, 3.52, 29.84], [5.7, 8.91, 47.34], [-1.67, 6.64, 47.23], [2.61, 9.66, 47.0], [-0.64, 10.31, 47.1], [2.42, 9.53, 43.9], [-4.96, 7.26, 43.89], [-0.82, 10.18, 43.9], [-1.26, 6.92, 43.78], [1.9, 6.21, 40.66], [2.82, 9.81, 40.54], [-1.34, 6.86, 40.54], [-4.58, 7.52, 40.43], [-1.42, 6.81, 37.32], [-0.5, 10.41, 37.2], [-4.66, 7.46, 37.2], [3.2, 10.08, 37.09], [-1.96, 3.52, 34.03], [-1.06, 7.07, 33.78], [3.09, 10.05, 33.91], [-0.16, 10.62, 33.57], [3.19, 10.09, 30.8], [-1.54, 3.75, 30.68], [2.83, 6.91, 30.57], [-0.41, 7.2, 30.13], [2.93, 12.83, 47.34], [-4.44, 10.56, 47.23], [-0.17, 13.59, 47.0], [-3.41, 14.23, 47.1], [-0.35, 13.45, 43.9], [-7.73, 11.18, 43.89], [-3.59, 14.1, 43.9], [-4.03, 10.85, 43.78], [-0.87, 10.14, 40.66], [0.05, 13.74, 40.54], [-4.11, 10.79, 40.54], [-7.36, 11.44, 40.43], [-4.2, 10.73, 37.32], [-3.28, 14.33, 37.2], [-7.43, 11.38, 37.2], [0.42, 14.0, 37.09], [-4.76, 7.44, 33.93], [-3.81, 11.05, 33.87], [0.34, 13.9, 33.81], [-2.87, 14.66, 33.64], [0.35, 13.72, 30.52], [-4.42, 8.03, 30.28], [-0.09, 10.51, 30.25], [-3.49, 11.74, 30.46]], "largest_force_eV_per_A": 0.071}, "run_times": ["structure search with the learned potential PET-MAD and D3 (204 atoms): 330 s on 16 vCPUs (Intel Xeon).", "r²SCAN+rVV10 potentials and edges of a bulk crystal in our DFT code, 2 runs (2 to 4 atoms): 5 to 13 s each on 16 vCPUs (AMD EPYC, Intel Xeon).", "HSE06 band edges of a bulk crystal in our DFT code, 2 runs (2 to 4 atoms): 9 to 19 s each on 16 vCPUs (AMD EPYC, Intel Xeon).", "r²SCAN+rVV10 relaxation of a slab in our DFT code, 3 runs (72 to 204 atoms): 83 to 2,666 s each on 16 vCPUs (Intel Xeon).", "r²SCAN+rVV10 single point of a slab in our DFT code, 3 runs (72 to 204 atoms): 57 to 443 s each on 16 vCPUs (Intel Xeon)."]}